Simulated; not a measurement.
{"film": "amorphous In–Ga–Zn oxide (In:Ga:Zn = 3:1:1)", "defect": "one added Cl", "series": "Added Cl atoms in amorphous In–Ga–Zn oxide (In:Ga:Zn = 3:1:1), from site to site", "method": "Plane-wave PAW DFT in our DFT code, at the one k-point (¼, ¼, ¼) and at the film's own fixed lattice. r²SCAN found the structures, with the middle of a smooth cutoff at 330 eV in the searches and then at 540 eV. HSE06, DD-PBE0 and HISS are single points at those structures, at 510 eV. DD-PBE0 has 1/ε∞ = 0.26 of exact exchange, by the film's calculated ε∞, and HISS is a double range-separated hybrid. An even number of electrons was relaxed without spin, and then tested for a lower magnetic state in r²SCAN, but not in the hybrids. \"HSE06, relaxed\" is no single point, but has each structure converged again in HSE06. At each charge DFT relaxed starting structures about the site. Where a first round of those gave a form of the wanted sort, with an even number of electrons, a learned potential proposed more. The lowest form of that sort was taken, which needn't be the lowest in the cell. Where hops were searched, it then settled, step by step, into any lower minimum that it reaches with its charge kept, either over less than 0.2 eV or, if that minimum is no hop away, by a way no higher than its lowest hop. The film wasn't annealed about it. Only the ion Cl⁻ was searched, between the film's atoms or in the place of an O that it pushes out. The first starts lay within about 3.5 Å of the chosen O, and were followed wherever they relaxed to. A hop moves the defect by over 1.5 Å, or changes which anions are bonded to each other. It keeps its charge all the way, and in r²SCAN has a barrier back of at least 0.15 eV. Ways on which the charge leaves for a band weren't aimed at, and don't count. A move of under 2.5 Å counts only if the ion both loses a metal and gains one. Changing places with an O was hardly searched. A hop may only cross the void that it's in, and leaving that can take several times as much, so the lowest doesn't show how mobile it is. A hop's barrier is r²SCAN's highest saddle over the start, with no zero-point energy or correction for images. Where it has several, those within 0.1 eV of that one were tested too, and some lower ones, as where its prefactor is large. Its rate adds the waiting time over any of them that lengthens the wait by a quarter or more in some method. An untested one may still be the slowest. A rate is along that one way, and counts no time in any minimum but the start. A hop's end may fall further. A single hop may be undone, so these aren't the activation energies of diffusion. Climbing-image nudged elastic bands (NEBs) ran towards the likeliest neighbouring minima. A saddle was sought at each hump, and any that converged was relaxed down both sides, until saddles, or NEBs with no hump, joined the two ends, or a few rounds had run. The lowest hops found are given, with each sort of end in turn. Rates are from harmonic transition-state theory with quantum modes and no thermal expansion, times Skodje and Truhlar's tunnelling factor for a parabolic barrier. A prefactor is one saddle's rate divided by exp(−barrier/kT), so it includes the zero-point energy, which the barrier leaves out. Every method's rate has r²SCAN's prefactor, in which any other mode within 15 cm⁻¹ of zero counts as 15. The modes are the whole cell's, at the lower cutoff. Structures and charges are r²SCAN's. A way that was still unjoined after a few rounds of NEBs was dropped, unless those put it under every joined hop, in which case more were run. In, Ga and Zn count as bonded to O, F or N within 2.65, 2.35 and 2.5 Å, and to Cl within 0.35 more. Two anions are bonded within 2.1 Å, or 2.3 with Cl. A metal's count of O leaves out an added O₂. Its bond to O is broken or made if it passes that length by 0.15 Å on both sides.", "film's_making": "The film is modelled by 8 cubic, periodic and stoichiometric cells of 168 atoms, with no surface and no hydrogen of their own. A learned potential cooled each from a melt, at 10 K/ps from 1,900 to 700 K, at no pressure. r²SCAN relaxed the cells to zero pressure, though a cube keeps a shear stress of about 1 GPa, and aged them: it put a vacancy (neutral, and +2) or a proton at each O, or a hydride beside each metal atom, relaxed, undid that and relaxed again, and kept any form that was over 0.04 eV lower with no O–O or metal–metal bond. A wider search can still find lower ones. A sputtered or ALD film isn't made so, and its structure may differ.", "known_errors": "At 14 sites of seven such defects in two compositions, r²SCAN's search was repeated with about twice the starts and paths. Two, of F and Cl in an O's place, found lower starts and hadn't ended. Of the others' 14 lowest barriers, eight stayed within 0.05 eV, and six fell, by 3 to 23%, so a lower hop is often missed. Converged again in cells four times as large, in r²SCAN at the lower cutoff, 13 barriers moved by 0.06 eV (root mean square; 4% of their mean), and one of them by about 20%. Another, which moves 26 atoms, didn't converge there. At the same structures, 94 r²SCAN barriers, none of them O₂'s, differed in VASP by 0.05 eV (root mean square; 4% of their mean), and the oxide ion's by 9%. Against the RPA at the same structures, 131 barriers of F, Cl, N₂ and the oxide ion differed by 8% in r²SCAN, 4% in HSE06, 5% in DD-PBE0 and 14% in HISS (root mean squares, over their mean of 1.3 eV). These defects' prefactors weren't tested, and nor was the harmonic approximation.", "lab_check": "We know of no measured barrier or rate that is surely this defect's, so these values are unchecked.", "cell": {"atoms": "In42 Ga14 Zn14 O98", "side_Å": 13.04, "film's_density_g/cm³": 6.27}, "site": "cell 6, site 84, an O that was chosen at random, apart from its cell's others", "charges": [{"charge": "−1", "start": {"it_is": "a chloride ion", "its_anions": [{"atom": "Cl", "its_metals_(and_how_many_O_each_has)": "Zn at 2.29 Å (3 O), In at 2.53 Å (5 O), In at 2.83 Å (4 O)", "Bader_charge_e": -0.61}]}, "search": "67 relaxations at neighbouring places, 71 NEBs and 75 saddles, some of which may be the same", "hops": [{"hop": "Cl moves to another place", "its_move_Å": 1.64, "its_metals": {"kept": "Zn", "lost": "In2", "gained": "Ga"}, "saddles_on_the_way": 2, "film's_change": {"furthest_move": "Cl by 1.64 Å", "move_over_0.5_Å": "1 Cl, 6 O and 1 Zn", "bonds_broken": "1 In–O, 1 Ga–O and 2 Zn–O", "bonds_made": "2 In–O and 2 Zn–O"}, "saddle": {"its_unstable_mode_moves_most": "Cl", "its_anions": [{"atom": "Cl", "its_metals_(and_how_many_O_each_has)": "Zn at 2.41 Å (4 O), Ga at 2.70 Å (4 O), In at 2.85 Å (6 O)", "Bader_charge_e": -0.68}], "atoms_within_3.5_Å_of_the_moving_Cl_xyz": "Cl 0.00 0.00 0.00; Zn -2.25 -0.74 -0.47; O 0.68 2.05 -1.53; O 0.46 -1.96 1.77; Ga 0.09 -0.33 2.68; In 0.43 -2.78 -0.48; O -1.09 1.07 2.59; O -1.25 -2.22 -1.64; O -2.69 1.10 -1.13; O 2.05 -1.86 -1.53; Ga 1.71 2.71 -0.13; In 1.36 -0.48 -2.91; O -2.65 -1.35 1.39; O 2.96 1.51 0.48; In -1.32 2.44 -1.96", "imaginary_wavenumber_cm⁻¹": 77}, "end": {"it_is": "a chloride ion", "its_anions": [{"atom": "Cl", "its_metals_(and_how_many_O_each_has)": "Ga at 2.35 Å (4 O), Zn at 2.65 Å (4 O)", "Bader_charge_e": -0.68}]}, "end_over_the_start_eV": {"r²SCAN": 0.35, "HSE06": 0.36, "DD-PBE0": 0.36, "HISS": 0.37, "HSE06, relaxed": 0.36}, "barrier_eV": {"r²SCAN": 0.53, "HSE06": 0.52, "DD-PBE0": 0.52, "HISS": 0.46, "HSE06, relaxed": 0.52}, "barrier's_range_across_methods": {"eV": 0.07, "percent_of_their_mean": 13}, "zero-point_change_eV": -0.03, "other_saddles_that_slow_it": [{"over_r²SCAN's_highest_eV": {"r²SCAN": -0.09, "HSE06": -0.13, "DD-PBE0": -0.14, "HISS": -0.19}, "imaginary_wavenumber_cm⁻¹": 65, "zero-point_change_eV": 0.01, "prefactor_THz": {"100 °C": 32.0, "250 °C": 38.0, "400 °C": 40.0}}], "rates": {"100 °C": {"prefactor_THz": 1300.0, "log10_of_the_rate_per_second": {"r²SCAN": 7.4, "HSE06": 7.9, "DD-PBE0": 8.0, "HISS": 8.8, "HSE06, relaxed": 7.9}, "range_in_decades": 1.4}, "250 °C": {"prefactor_THz": 1300.0, "log10_of_the_rate_per_second": {"r²SCAN": 9.3, "HSE06": 9.7, "DD-PBE0": 9.7, "HISS": 10.5, "HSE06, relaxed": 9.7}, "range_in_decades": 1.2}, "400 °C": {"prefactor_THz": 1300.0, "log10_of_the_rate_per_second": {"r²SCAN": 10.3, "HSE06": 10.6, "DD-PBE0": 10.7, "HISS": 11.3, "HSE06, relaxed": 10.6}, "range_in_decades": 1.1}}, "notes": ["Its prefactor is unusually large, as the modes are much softer at the saddle. The harmonic rate may be too high.", "Its rates count the other saddle given too, while the barrier and the prefactor beside them are those of r²SCAN's highest alone. A height over it is from single points at both saddles, as the search left them, with spin tested only at a narrow gap. Relaxed HSE06 takes HSE06's."]}, {"hop": "Cl moves to another place", "its_move_Å": 4.09, "its_metals": {"kept": "In", "lost": "InZn", "gained": "In2"}, "saddles_on_the_way": 3, "film's_change": {"furthest_move": "Cl by 4.09 Å", "move_over_0.5_Å": "1 Cl, 12 O, 3 Zn and 5 In", "bonds_broken": "6 In–O, 2 Ga–O and 5 Zn–O", "bonds_made": "4 In–O and 4 Zn–O"}, "saddle": {"its_unstable_mode_moves_most": "Cl", "its_anions": [{"atom": "Cl", "its_metals_(and_how_many_O_each_has)": "In at 2.46 Å (4 O), In at 2.64 Å (5 O), In at 2.92 Å (5 O)", "Bader_charge_e": -0.65}], "atoms_within_3.5_Å_of_the_moving_Cl_xyz": "Cl 0.00 0.00 0.00; In 0.05 -1.62 -1.85; In 0.33 2.30 -1.26; Ga 0.33 2.04 1.80; O -1.24 2.37 0.81; O 1.61 0.75 2.30; O 0.68 -2.82 -0.08; In -2.58 1.31 -0.40; O -2.01 -1.26 -1.94; O 2.99 -0.73 0.20; O -1.47 1.82 -2.19; O 1.22 3.05 0.51; Ga 3.17 0.74 1.30", "imaginary_wavenumber_cm⁻¹": 28}, "end": {"it_is": "a chloride ion", "its_anions": [{"atom": "Cl", "its_metals_(and_how_many_O_each_has)": "In at 2.43 Å (4 O), In at 2.66 Å (5 O), In at 2.90 Å (5 O)", "Bader_charge_e": -0.66}]}, "end_over_the_start_eV": {"r²SCAN": 0.51, "HSE06": 0.39, "DD-PBE0": 0.37, "HISS": 0.11, "HSE06, relaxed": 0.4}, "barrier_eV": {"r²SCAN": 1.26, "HSE06": 1.14, "DD-PBE0": 1.13, "HISS": 0.95}, "barrier's_range_across_methods": {"eV": 0.31, "percent_of_their_mean": 28}, "zero-point_change_eV": 0.01, "rates": {"100 °C": {"prefactor_THz": 2800.0, "log10_of_the_rate_per_second": {"r²SCAN": -1.6, "HSE06": 0.0, "DD-PBE0": 0.2, "HISS": 2.6}, "range_in_decades": 4.2}, "250 °C": {"prefactor_THz": 3700.0, "log10_of_the_rate_per_second": {"r²SCAN": 3.4, "HSE06": 4.6, "DD-PBE0": 4.7, "HISS": 6.4}, "range_in_decades": 3.0}, "400 °C": {"prefactor_THz": 4200.0, "log10_of_the_rate_per_second": {"r²SCAN": 6.2, "HSE06": 7.1, "DD-PBE0": 7.2, "HISS": 8.5}, "range_in_decades": 2.3}}, "notes": ["At the saddle, a run in relaxed HSE06 failed.", "Its prefactor is unusually large, as the modes are much softer at the saddle. The harmonic rate may be too high, or another of its saddles may limit it.", "Much of the cell rearranges on the way, so its barrier and prefactor may depend strongly on the cell's size."]}], "barriers_of_the_other_hops_that_were_found,_in_r²SCAN_at_the_lower_cutoff_eV": [1.33, 1.52, 1.91, 2.9], "notes": ["While its hops were searched, it settled 0.32 eV under the first search's lowest form, in r²SCAN, and they start from there.", "r²SCAN's search also met a minimum 0.47 eV under the start, with the defect 5.7 Å away and 14 of the atoms moved by over 0.5 Å. That may be a gain of the film's own."]}], "note_on_the_runs": "A run of rough relaxations has up to four, with the time of all and the steps of the longest.", "run_times": ["rough r²SCAN relaxations of a search, in our DFT code, 19 runs (169 atoms): 331 to 2,837 s each on 4 vCPUs (AMD EPYC, AMD EPYC 9755, Intel Xeon).", "rough r²SCAN bands, with their saddles and descents, in our DFT code, 71 runs (169 atoms): 250 to 8,009 s each on 4 vCPUs (AMD EPYC, AMD EPYC 9755, Intel Xeon).", "r²SCAN saddle search and single point, in our DFT code, 2 runs (169 atoms): 774 to 840 s each on 8 vCPUs (AMD EPYC 9755, Intel Xeon).", "single points in HSE06, DD-PBE0, HISS, with the search for lower states, in our DFT code, 4 runs (169 atoms): 43 to 64 s each on one H100.", "HSE06 saddle search and single point, in our DFT code (169 atoms): 65 s on one H100.", "r²SCAN relaxation and single point, in our DFT code, 2 runs (169 atoms): 322 to 340 s each on 8 vCPUs (AMD EPYC 9755, Intel Xeon).", "HSE06 relaxation and single point, in our DFT code, 2 runs (169 atoms): 23 to 24 s each on one H100.", "the whole cell's rough r²SCAN force constants, by finite differences, in our DFT code, 5 runs (169 atoms): 187 to 282 s each on one H100.", "single points in r²SCAN, HSE06, DD-PBE0, HISS, with the search for lower states, in our DFT code, 4 runs (169 atoms): 41 to 43 s each on one H100."]}